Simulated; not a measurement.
{"formula": "UScPo3", "space_group": "Cmcm", "property": "plasma frequency and Fermi velocity", "method": {"name": "r²SCAN+rVV10", "program": "The DFT code and BoltzTraP2 26.3.1", "known_error": "In our tests on 28 metals, its plasma frequencies missed the measured ones by 13% in the median and were mostly too high, most of all in the magnets Fe and FeSn, at 1.7 and 2.6 times the measured."}, "notes": ["BoltzTraP2 interpolated the bands from 770 irreducible k-points. The sums over the Fermi surface are at 300 K, without spin–orbit coupling. The plasma frequency is Drude's, unscreened. All electrons are taken to have one mean free path λ, which isn't calculated. Correlations that make electrons heavier are left out.", "In reality an actinide's 5f bands are much changed by spin–orbit coupling and by correlation, which are left out, so these figures are only a rough guide wherever those bands reach the Fermi level.", "These are the figures of the magnetic order that is given, and can change much with that order.", "The remaining notes are on the crystal's structure and ground state.", "Nearly all the compounds of Po from which the hull is built are copies of like elements' compounds, so a missing competing phase is likelier than usual.", "A partly filled 5f shell has several states in r²SCAN, and a calculation can end in one that is up to 0.1 eV per atom above the lowest, with another gap and another ranking of the magnetic orders. In our tests, r²SCAN's volumes for metals with moments on uranium ran from 4% too small to 7% too large.", "DFT can miss strong correlation in the 5f bands of uranium, so the real states at the Fermi level may be quite different.", "r²SCAN+rVV10 can give a metal moments that are too large, or that the real one lacks, and can choose the wrong order."], "caution": "Some of these results are doubtful; see the notes after them.", "values": {"plasma_frequency_eV": 0.71, "rms_fermi_velocity_1e5_m_per_s": 2.63, "resistivity_times_mean_free_path_1e-16_ohm_m2": 272, "lowest_plasma_frequency_eV": 0.51, "highest_plasma_frequency_eV": 0.99, "resistivity_times_mean_free_path_along_best_axis_1e-16_ohm_m2": 147, "resistivity_times_mean_free_path_along_worst_axis_1e-16_ohm_m2": 500, "spin_polarisation_of_current_percent": 81}, "structure": {"cell": {"a": 4.294, "b": 14.075, "c": 10.761}, "sites": [["U", "4c", 0, 0.2496, 0.25], ["Sc", "4a", 0, 0, 0], ["Po", "4c", 0, 0.9216, 0.25], ["Po", "8f", 0, 0.3559, 0.5559]], "relaxed_in": "r²SCAN+rVV10", "starting_structure": "a guess, made by putting other elements into another crystal's structure, with its cell estimated from like compounds, by learned potentials and a fit to DFT's volumes"}, "ground_state": {"method": "r²SCAN+rVV10", "program": "dft", "energy_above_hull_meV_per_atom": 0, "magnetic_order": "ferromagnetic", "kind_of_order_is_decided_in_this_method": false}, "notes_on_the_results": {"notes": ["The plasma frequency is 0.99 eV along a, 0.51 along c and 0.51 along b, with a root mean square of 0.71.", "The resistivity times λ is 147 × 10⁻¹⁶ Ω m² along a, 455 along b and 500 along c, with a harmonic mean of 272.", "The mean plasma frequency is 0.67 eV for the majority spin and 0.22 eV for the minority spin, which add in squares. In these sums the two spins have 0.08 and 0.01 states per eV and atom, with root-mean-square velocities of 2.70 and 2.17 × 10⁵ m/s. With one relaxation time, the current's spin polarisation is 81%, in favour of the majority spin.", "In this method it has few carriers, whose number rests on a slight overlap of the bands, so these figures are only rough.", "The remaining notes are on the crystal's structure and ground state.", "Two compounds that might be among its lowest competing phases, U₁₁Po₂₀ (structure by analogy, space group P4, with 31 atoms in its primitive cell) and U₈ScPo₁₇ (structure by analogy, space group C2/m, with 26 atoms in its primitive cell), went uncalculated, so the energy above the hull may be too low.", "The ground state's moments on uranium are the spins alone, without the orbital moments that spin–orbit coupling brings. The real moments on uranium, and their order, may be quite different, and in many such metals they vanish.", "The magnetic order is undecided, since the lowest states are too close to rank with confidence.", "Spin–orbit coupling takes the ground state's density of states at the Fermi level from 0.10 to 0.16 per eV per atom."]}, "run_times": {"this_property": ["r²SCAN+rVV10 single point with band energies, 8 runs (10 atoms, 320 k-points, spin-polarised): from 73 s (bands at 66 k-points) to 3.8 min (bands at 385 k-points) on 16 vCPUs (Intel Xeon), summing to 20 min.", "BoltzTraP2, band interpolation and Boltzmann transport, 4 runs (10 atoms, 14 bands): from 3 s (66 irreducible k-points) to 5 s (770 irreducible k-points) on 4 vCPUs (Intel Xeon), summing to 14 s.", "Together these used 5.4 vCPU-hours."]}}